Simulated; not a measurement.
{"property": "segregation of a dopant, solute or vacancy to a planar fault", "host": "SiC", "host_structure": "4H", "fault": "triple Shockley stacking fault (5,3) on (0 0 0 1)", "guest": "Zr on a site of Si, neutral", "series": ["Guests on sites of Si at the triple Shockley stacking fault (5,3) on (0 0 0 1) in 4H-SiC"], "definition": "A segregation energy is that of the cell with the guest at a site, less that with it at the reference, 13.5 Å from the fault's middle. A negative one means that the fault binds the guest. The fault's numbers are Zhdanov's, counted towards the Si face. The record is for this charge alone, which needn't be the stable one. The perfect crystal has two unlike sites, and the reference is the lower, which is cubic. Far from the fault the hexagonal one lies 0.252 eV higher in r²SCAN, and that much of such a site's energy isn't the fault's doing.", "method": "r²SCAN in VASP 6.6.1, with plane waves and PAW, in a fixed periodic cell of 288 sites, in which the faults lie 30 Å apart and the guest 10.7 Å from its images. The learned potential PET-MAD, which knows no charge, relaxed 24 starts, with the guest or its neighbours pushed off each site. r²SCAN relaxed every atom, from each ideal site, shaken and without symmetry. It took the PAW files C, Si and Zr_sv, and our own optimiser moved the atoms. Any Bader charges are critic2's, on VASP's grid, and any moments are within the PAW spheres. The plane waves had a cutoff of 500 eV, with Gaussian smearing of 0.01 eV, and energies are taken to zero width. The k-mesh was 2×2×1, shifted off Γ. Each final structure was run with and without spin, unless it had closed shells and a gap of over 0.4 eV, and the lower state kept. HSE06 and PBEsol repeated the main sites as single points on r²SCAN's structures, at 500 and 500 eV. The structures were scaled by 1.001 for PBEsol, which brings the pure host to that functional's own volume. HSE06 began from r²SCAN's spin, at the one k-point (¼, ¼, ¼) and with a coarser grid for the orbitals, and its energies add r²SCAN's change from those to its own mesh and grid. There is no spin–orbit coupling, and no vibration or temperature. Neighbours are listed out to 2.30 Å, or to 1.22 times the nearest one's distance if that is more. The clean fault's and the perfect crystal's values are from smaller cells, with their own meshes and cutoffs.", "known_errors": "No segregation energy has been checked against a measurement. Wider or longer cells moved ten guests' energies by 0.003 eV (3%) on average, and at most by 0.019. A search with about three times the starts, and harder shakes, changed one of 32 cases drawn at random by over 0.01 eV: an interstitial H, by 0.08. None of those guests had a lone pair. Any checks and tests that are quoted were made in another program, our DFT code, on like cells. On 33 cases in semiconductors, the two programs' segregation energies differed on average by 0.005 eV (2%) in r²SCAN and 0.004 (2%) in HSE06, and at most by 0.04 of 1.5 eV.", "segregation_energy_on_the_site_nearest_the_fault's_middle_eV": {"r2SCAN": 0.212, "HSE06": 0.215, "PBEsol": 0.166}, "agreement": "The methods agree on the sign. They span 0.049, or 25% of their mean size.", "lowest_site_near_the_fault": {"height_ang": 4.09, "segregation_energy_eV": {"r2SCAN": 0.013, "HSE06": 0.014, "PBEsol": 0.013}}, "sites": [{"height_ang": -0.95, "segregation_energy_eV": {"r2SCAN": 0.212, "HSE06": 0.215, "PBEsol": 0.166}, "r2SCAN": {"without_the_guest": {"stacking": "cubic", "neighbours_ang": "4 C at 1.884"}, "neighbours_ang": "3 C at 2.104, 1 C at 2.112", "move_off_the_site_ang": 0.01, "bader_charge_e": 2.0, "gap_on_a_mesh_that_misses_the_band_edges_eV": 2.38}}, {"height_ang": 1.57, "segregation_energy_eV": {"r2SCAN": 0.246, "HSE06": 0.241, "PBEsol": 0.219}, "r2SCAN": {"without_the_guest": {"stacking": "hexagonal", "neighbours_ang": "3 C at 1.885, 1 C at 1.893"}, "neighbours_ang": "4 C at 2.106", "move_off_the_site_ang": 0.0, "bader_charge_e": 2.0, "gap_on_a_mesh_that_misses_the_band_edges_eV": 2.36}}, {"height_ang": -3.46, "segregation_energy_eV": {"r2SCAN": 0.222}, "r2SCAN": {"without_the_guest": {"stacking": "cubic", "neighbours_ang": "3 C at 1.883, 1 C at 1.888"}, "neighbours_ang": "3 C at 2.104, 1 C at 2.112", "move_off_the_site_ang": 0.0, "bader_charge_e": 2.0, "gap_on_a_mesh_that_misses_the_band_edges_eV": 2.38}}, {"height_ang": 4.09, "segregation_energy_eV": {"r2SCAN": 0.013, "HSE06": 0.014, "PBEsol": 0.013}, "r2SCAN": {"without_the_guest": {"stacking": "cubic", "neighbours_ang": "4 C at 1.884"}, "neighbours_ang": "3 C at 2.108, 1 C at 2.135", "move_off_the_site_ang": 0.07, "bader_charge_e": 2.0, "gap_on_a_mesh_that_misses_the_band_edges_eV": 2.4}}, {"height_ang": -13.53, "role": "the reference", "stands_at_eV": 0.0, "r2SCAN": {"without_the_guest": {"stacking": "cubic", "neighbours_ang": "4 C at 1.884"}, "neighbours_ang": "3 C at 2.108, 1 C at 2.135", "move_off_the_site_ang": 0.07, "bader_charge_e": 2.0, "gap_on_a_mesh_that_misses_the_band_edges_eV": 2.44}}, {"height_ang": 14.15, "segregation_energy_eV": {"r2SCAN": 0.252}, "r2SCAN": {"without_the_guest": {"stacking": "hexagonal", "neighbours_ang": "3 C at 1.885, 1 C at 1.892"}, "neighbours_ang": "4 C at 2.106", "move_off_the_site_ang": 0.0, "bader_charge_e": 2.0, "gap_on_a_mesh_that_misses_the_band_edges_eV": 2.43}}], "relaxation_volume_at_the_reference_from_the_cell's_pressure_r2SCAN_ang3": 10.8, "clean_fault_r2SCAN": {"energy_mJ_per_m2": -3.8, "expansion_along_the_normal_ang": -0.014, "volume_for_each_site_ang3": 10.31}, "perfect_crystal_r2SCAN": {"space_group": "P6_3mc (186)", "unstrained_cell_to_which_the_indices_refer": {"a_ang": 3.076, "b_ang": 3.076, "c_ang": 10.071, "alpha": 90.0, "beta": 90.0, "gamma": 120.0}, "bulk_modulus_at_fixed_shape_and_sites_GPa": 228, "unstrained_gap_on_its_own_denser_mesh_eV": 2.61}, "structures_r2SCAN": {"about": "The atoms are those nearest the guest, in Å from it, with z along the fault's normal.", "cell_ang": [[9.228, -5.328, 0.0], [0.0, 10.655, 0.0], [-1.538, -0.888, 30.199]], "at_a_height_of_-0.95_ang": ["Zr 0.000 0.000 0.000", "C -1.714 -0.990 -0.713", "C 0.000 1.979 -0.713", "C 1.714 -0.989 -0.713", "C 0.001 0.000 2.112", "Si 1.550 2.708 -0.015", "Si 3.120 -0.012 -0.015", "Si -1.570 -2.697 -0.014", "Si 1.570 -2.696 -0.015", "Si -3.120 -0.012 -0.015", "Si -1.550 2.708 -0.015", "Si -1.554 0.897 2.564", "Si 0.000 -1.795 2.564", "Si 1.555 0.897 2.564", "Si -1.570 -0.907 -2.561", "Si 0.000 1.812 -2.562", "Si 1.569 -0.906 -2.561"], "at_the_reference": ["Zr 0.000 0.000 0.000", "C -1.741 1.005 -0.636", "C 0.000 -2.010 -0.637", "C 1.740 1.005 -0.637", "C 0.000 0.000 2.135", "C 0.000 0.000 -3.029", "Si -1.587 0.916 -2.477", "Si 0.000 -1.832 -2.477", "Si 1.587 0.916 -2.477", "Si 1.574 2.702 0.064", "Si 3.127 0.012 0.065", "Si -1.553 -2.714 0.065", "Si 1.553 -2.714 0.065", "Si -3.127 0.012 0.065", "Si -1.574 2.702 0.065", "Si 0.000 1.788 2.624", "Si 1.548 -0.894 2.624", "Si -1.549 -0.894 2.624"]}, "run_times": ["r²SCAN relaxation of the perfect crystal, in VASP (8 atoms): 614 s on 16 vCPUs (AMD EPYC).", "r²SCAN relaxation of a fault, with single points of it and of the perfect crystal, in VASP (24 atoms): 585 s on 32 vCPUs (AMD EPYC).", "a search of a guest's sites and forms on the learned potential PET-MAD (288 atoms): 160 s on 16 vCPUs (AMD EPYC).", "r²SCAN runs of the wide cell without a guest, in VASP, 2 runs (288 atoms): 900 to 6,563 s each on 32 vCPUs (AMD EPYC).", "r²SCAN relaxation and single point of a guest at one site, in VASP, 6 runs (288 atoms): 2,994 to 4,658 s each on 32 vCPUs (AMD EPYC, Intel Xeon).", "HSE06 single points on r²SCAN's structures, in VASP, 4 runs (288 atoms): 2,111 to 3,035 s each on 32 vCPUs (AMD EPYC, Intel Xeon).", "PBEsol search for the perfect crystal's volume, in VASP (8 atoms): 41 s on 16 vCPUs (AMD EPYC).", "PBEsol single points on r²SCAN's structures, in VASP, 4 runs (288 atoms): 367 to 477 s each on 32 vCPUs (AMD EPYC, Intel Xeon)."]}